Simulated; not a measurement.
{"formula": "Zr2Mn5AlB2", "space_group": "P4/mbm", "property": "magnetic ground state among collinear orders", "method": {"name": "r²SCAN", "program": "dft", "known_error": "On metals of V to Ni other than oxides and halides in our tests, it told rightly whether a magnet has a net moment or is an antiferromagnet in 82 of 96, made strong magnets' net moments 14% too large on average, and gave moments to 13 of 22 that have no magnetic order. Its competing phases and elements may have used any of our builds. Put on one zero, their energies agreed within 0.13 meV per atom in nine of ten, but about one magnetic run in fifty ended in another state."}, "notes": ["The moments are spins alone, and a site's is that within a sphere whose radius is about 0.4 of its atom's shortest bond.", "A label such as Mn1 counts that element's sites, in the structure's order.", "Moments that are too large can reverse the polarisation's sign, as they do in iron.", "In our tests r²SCAN made most magnetic metals' net moments too large, a few by over half. A weak moment can be several times too large, and even a large one may not be real."], "caution": "Some of these results are doubtful; see the notes after them.", "values": {"magnetic_order": "ferromagnetic", "kind_of_order_is_decided_in_this_method": true, "net_moment_μB_per_formula_unit": 9.35, "magnetisation_T": 0.85, "site_moments_μB": {"Zr": -0.33, "Mn1": 0.32, "Mn2": 2.56, "Al": -0.09, "B": -0.19}, "spin_polarisation_at_fermi_level_percent": -67, "list_of_orders": [{"order": "parallel spins with other moments on Mn", "energy_meV_per_magnetic_atom": -2.6}, {"order": "parallel spins", "energy_meV_per_magnetic_atom": 0}, {"order": "spins opposed in none of the Mn2–Mn2 pairs at 2.63 Å, all at 2.93 Å and all of the Mn1–Mn1 pairs at 3.23 Å", "energy_meV_per_magnetic_atom": 48}]}, "structure": {"cell": {"a": 8.917, "c": 3.219}, "sites": [["Zr", "4g", 0.172, 0.672, 0], ["Mn", "2c", 0, 0.5, 0.5], ["Mn", "8j", 0.0686, 0.2225, 0.5], ["Al", "2a", 0, 0, 0], ["B", "4g", 0.3818, 0.8818, 0]], "relaxed_in": "r²SCAN", "starting_structure": "a guess, made by putting other elements into a known structure and scaling its cell"}, "ground_state": {"method": "r²SCAN", "program": "dft", "energy_above_hull_meV_per_atom": 102}, "notes_on_the_results": {"notes": ["By their coarse meshes of k-points, the list's energies can be several meV off.", "The polarisation is averaged over about 0.1 eV, and is negative since it favours the minority spin.", "The opposed moments on Zr are too small to count in the order's name, and over 0.5 μB they would make it ferrimagnetic.", "This is the lowest state found from 20 collinear starts. The list's distances and energies, per magnetic atom, are from rougher runs with fewer k-points, on the structure relaxed from parallel spins. With the two compared states relaxed and with the full k-points, the best other state lies 18.1 meV per magnetic atom higher. The list leaves out further states, from +53 up. The atoms that count as magnetic here are 4/5 of the Mn.", "The best other state has relaxed into a structure that differs from the ground state's by a strain of up to 2.2% and shifts of up to 0.03 Å. A start with parallel spins that is relaxed from there reaches no clearly lower form."]}}